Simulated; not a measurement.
{"formula": "Tl2ZrW3O12", "space_group": "C2", "property": "band gap", "method": {"name": "HSE06, without phonons or spin–orbit coupling, but for the values that name the coupling", "program": "dft"}, "notes": ["HSE06's band edges were sought on its k-mesh, at points where the ground state's bands lie at or near their edges, and where its own levels pointed to a narrower gap. So a place that symmetry doesn't fix is usually taken from those bands, and is only rough.", "The change that spin–orbit coupling makes to the gap is from HSE06 made self-consistent with it.", "Coordinates of k are in the reciprocal axes of the conventional cell."], "structure": {"cell": {"a": 12.701, "b": 7.533, "c": 7.375, "beta": 125.04}, "sites": [["Tl", "4c", 0.1443, 0, 0.3878], ["Zr", "2a", 0, 0.6204, 0], ["W", "2b", 0, 0.5829, 0.5], ["W", "4c", 0.249, 0.8331, 0.9837], ["O", "4c", 0.065, 0.633, 0.3322], ["O", "4c", 0.1227, 0.4297, 0.6909], ["O", "4c", 0.1258, 0.795, 0.6928], ["O", "4c", 0.1334, 0.4319, 0.0602], ["O", "4c", 0.1347, 0.8195, 0.0689], ["O", "4c", 0.1883, 0.1148, 0.9394]], "relaxed_in": "r²SCAN", "starting_structure": "a guess, made by putting other elements into another crystal's structure, and relaxing or resizing it with learned potentials"}, "values": {"band_gap_eV": 4.33, "gap_type": "indirect", "valence_top_at": "near k = (1.01, 0, −0.33)", "conduction_bottom_at": "zone-boundary point k = (1, 0, 0)", "least_direct_gap_eV": 4.39, "least_direct_gap_at": "near k = (0.84, 0, 0.08)", "band_gap_with_spin_orbit_eV": 4.28, "least_direct_gap_with_spin_orbit_eV": 4.34}, "ground_state": {"method": "r²SCAN", "program": "dft", "energy_above_hull_meV_per_atom": 3, "band_gap_eV": 3.39, "band_gap_with_spin_orbit_eV": 3.34, "magnetic_order": "none"}, "notes_on_the_results": {"on_the_method": {"known_error": "In our tests on 35 oxides of early transition metals to which it gave over 4 eV, HSE06's gap was always wider than the measured one, mostly an edge of absorption, by 1.0 eV on average."}}, "run_times": {"this_property": ["HSE06 single point with band energies, 2 runs (18 atoms): 25 s (3×3×3 k-mesh, bands at 7 k-points) and 33 s (16 k-points, bands at 3 k-points) on 16 vCPUs.", "HSE06+SOC single point with band energies (18 atoms, 16 k-points, bands at 3 k-points): 1.7 min on 16 vCPUs (AMD EPYC).", "Together these used 42 vCPU-minutes."]}}